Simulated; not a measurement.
{"property": "how strain changes a point defect's energies", "host": "monoclinic HfO2", "formula": "HfO2", "defect": "Cu on a site of Hf", "symbol": "Cu_Hf", "method": "Plane-wave PAW DFT, in a supercell of 144 sites with one k-point away from Γ, Gaussian smearing of 0.01 eV and no symmetry, at 0 K and without vibrations, dispersion or spin–orbit coupling. Each charge starts from its own lowest site, structure and spin, which a search of many sites, rebonded shapes and random moves had found in r²SCAN and HSE06, without strain. HSE06 relaxed the atoms to 0.005 eV/Å without strain, and to 0.01 at each strain of the series. DD-r²SCAN and r²SCAN each moved the atoms again, without strain. Each method has its own lattice and elastic constants, and its cutoff's middle is 510 eV in HSE06, 570 eV in DD-r²SCAN and 570 eV in r²SCAN. DD-r²SCAN is a dielectric-dependent global hybrid on r²SCAN, whose 22.0% of exact exchange is the inverse of r²SCAN's optical permittivity. Each relaxed cell was searched for lower electronic states, with an open shell's net spin held. A strained one starts from the unstrained structure and magnetic order, so another form may come lower under strain. Dipoles come from the stress less the perfect supercell's, averaged over the defect's own symmetry. Charged formation energies have Kumagai and Oba's correction, with r²SCAN's static permittivity and its slope in the strain. Their dipoles take the band edge's own slope, in place of the program's estimated offset.", "known_error": "Against measurements, and as a share of their mean size, HSE06 missed the volumes of 12 dopants in Si, Ge, GaAs and diamond by 20% on average, the pressure shifts of 16 levels in Si, Ge, GaAs and InP by 19%, and the traceless dipoles of 6 defects in Si and diamond by 26%, with every clear sign right. Most of those levels' shifts are largely the band's own. No other host was checked, and so no oxide or nitride.", "definitions": "Strain and stress are positive in tension. The conventional cell's a lies along x and its b in the plane of x and y, and tensors are listed as xx, yy, zz, yz, xz and xy. The elastic dipole is minus the formation energy's slope in the strain, with the atoms' chemical potentials fixed. The relaxation volume is that energy's slope in the pressure, where 1 Å³ is 6.24 meV/GPa. It's the crystal's change of volume at a fixed number of sites. An atom's listed neighbours are only its nearest, and may leave out bonds that are over about a tenth longer. A charged defect's values depend on where its electrons go, and have the Fermi level tied to the valence band's top unless they name the conduction band. Where a strain splits either edge, dipoles and slopes take its mean, while the series takes the highest valence state and the lowest conduction one. Under biaxial strain the crystal is a film on the named plane with a free face, and under uniaxial stress a bar along the named direction with free sides, both by linear elasticity. The values hold only for the printed form and its copies under the host's symmetry. Any form on an unlike site or along an unlike bond wasn't strained, though it can lie close in energy and have slopes of the other sign.", "notes": ["At the charge -1: Another spin lay close in the search, so the spin is uncertain.", "By the search it can also take the charge 0 and +1, at which it wasn't strained.", "All the methods share a supercell and k-point that needn't have the host's symmetry. Where an unpaired electron has nearly equal orbitals to choose from, that can pick one or turn the dipole."], "host_crystal": {"space_group": "P2_1/c", "a_b_c_Å": {"HSE06": [5.127, 5.174, 5.302], "DD-r²SCAN": [5.102, 5.164, 5.274], "r²SCAN": [5.113, 5.182, 5.295]}, "β_in_HSE06_degrees": 99.6, "volume_per_atom_Å3": {"HSE06": 11.56, "DD-r²SCAN": 11.42, "r²SCAN": 11.53}, "bulk_modulus_GPa": {"HSE06": 209, "DD-r²SCAN": 202, "r²SCAN": 195}, "elastic_constants_in_HSE06_GPa": {"C11": 358, "C12": 180, "C13": 107, "C15": 45, "C22": 421, "C23": 174, "C25": -9, "C33": 305, "C35": 2, "C44": 97, "C46": -11, "C55": 101, "C66": 141}, "band_gap_eV": {"HSE06": 5.72, "DD-r²SCAN": 6.59, "r²SCAN": 4.59}, "gap_under_pressure_meV_per_GPa": {"HSE06": 0.4, "DD-r²SCAN": 7.8, "r²SCAN": 5.4}, "dipole_to_add_per_unit_charge_for_the_conduction_band_in_HSE06_eV": [0.9, 1.7, -2.1, 0.0, -2.7, 0.0]}, "states": [{"charge": -1, "net_spin_μB": 2, "structure_in_HSE06": {"point_group_within_0.04_Å": "1", "in_words": "One Cu has 5 O at 1.92 to 2.14 Å, and lies 0.28 Å from a site of Hf, which in the perfect crystal has 7 neighbours at a mean 2.15 Å. The largest moments, in μB, are 1.05 on Cu, 0.26 on O, 0.16 on O and 0.16 on O.", "nearest_atoms_Å": ["Cu 0.00 0.00 0.00", "O 1.62 -1.02 0.08", "O 0.65 0.72 1.68", "O 0.97 1.49 -0.93", "O -1.18 -1.48 0.96", "O -1.65 1.16 0.72"]}, "Bader_charges_and_volumes_in_HSE06": "Cu +1.52 e and 8.3 Å³; the perfect host's Hf +2.77 e and 9.8 Å³; the perfect host's O -1.39 e and 12.5 Å³", "elastic_dipole_eV": {"HSE06": [-0.2, -8.2, -2.9, 0.1, 2.0, -3.5], "DD-r²SCAN": [-0.1, -9.7, -1.6, 0.0, 1.7, -3.8], "r²SCAN": [0.6, -8.2, -1.4, -0.1, 1.6, -3.4]}, "relaxation_volume_Å3": {"HSE06": -2.1, "DD-r²SCAN": -1.4, "r²SCAN": -1.2}, "relaxation_volume_with_the_Fermi_level_at_the_conduction_band_Å3": {"HSE06": -2.2, "DD-r²SCAN": -2.7, "r²SCAN": -2.0}, "slopes_of_the_formation_energy": {"meV_per_%_of_biaxial_strain": {"(0 0 1)": {"HSE06": 64, "DD-r²SCAN": 87, "r²SCAN": 68}}, "meV_per_%_of_strain_under_uniaxial_stress": {"[1 0 0]": {"HSE06": -24, "DD-r²SCAN": -31, "r²SCAN": -31}}}}, {"charge": -2, "net_spin_μB": 1, "structure_in_HSE06": {"point_group_within_0.04_Å": "1", "in_words": "One Cu has 3 O at 1.90 to 1.96 Å and 1 O at 2.11 Å, and lies 0.64 Å from a site of Hf, which in the perfect crystal has 7 neighbours at a mean 2.15 Å. The largest moments, in μB, are 0.75 on Cu.", "nearest_atoms_Å": ["Cu 0.00 0.00 0.00", "O -0.92 1.66 0.17", "O -1.47 -0.96 -0.79", "O 0.96 -1.45 0.89", "O 1.41 1.12 1.10"]}, "Bader_charges_and_volumes_in_HSE06": "Cu +1.29 e and 10.0 Å³", "elastic_dipole_eV": {"HSE06": [7.3, 3.9, -0.3, -0.8, -2.5, -1.8], "DD-r²SCAN": [7.4, 2.9, 0.8, -0.8, -2.6, -1.8], "r²SCAN": [7.0, 3.0, 0.5, -0.9, -2.4, -1.7]}, "relaxation_volume_Å3": {"HSE06": 2.9, "DD-r²SCAN": 3.4, "r²SCAN": 3.2}, "relaxation_volume_with_the_Fermi_level_at_the_conduction_band_Å3": {"HSE06": 2.8, "DD-r²SCAN": 0.9, "r²SCAN": 1.5}, "slopes_of_the_formation_energy": {"meV_per_%_of_biaxial_strain": {"(0 0 1)": {"HSE06": -124, "DD-r²SCAN": -103, "r²SCAN": -102}}, "meV_per_%_of_strain_under_uniaxial_stress": {"[1 0 0]": {"HSE06": -71, "DD-r²SCAN": -75, "r²SCAN": -70}}}}, {"charge": -3, "net_spin_μB": 0, "structure_in_HSE06": {"point_group_within_0.1_Å": "1", "in_words": "One Cu has 3 O at 1.99 to 2.02 Å, and lies 0.63 Å from a site of Hf, which in the perfect crystal has 7 neighbours at a mean 2.15 Å.", "nearest_atoms_Å": ["Cu 0.00 0.00 0.00", "O -1.52 -0.98 -0.83", "O -0.81 1.80 0.23", "O 1.07 -1.37 1.03"]}, "Bader_charges_and_volumes_in_HSE06": "Cu +0.76 e and 12.1 Å³", "elastic_dipole_eV": {"HSE06": [19.3, 8.5, 4.9, -0.4, -0.3, 0.5], "DD-r²SCAN": [19.7, 7.3, 6.7, -0.4, -0.6, 0.3], "r²SCAN": [19.2, 6.9, 6.9, -0.4, -0.7, 1.1]}, "relaxation_volume_Å3": {"HSE06": 8.6, "DD-r²SCAN": 9.8, "r²SCAN": 10.0}, "relaxation_volume_with_the_Fermi_level_at_the_conduction_band_Å3": {"HSE06": 8.4, "DD-r²SCAN": 6.0, "r²SCAN": 7.4}, "slopes_of_the_formation_energy": {"meV_per_%_of_biaxial_strain": {"(0 0 1)": {"HSE06": -234, "DD-r²SCAN": -208, "r²SCAN": -197}}, "meV_per_%_of_strain_under_uniaxial_stress": {"[1 0 0]": {"HSE06": -156, "DD-r²SCAN": -166, "r²SCAN": -162}}}}], "levels": [{"transition": "(-1/-2)", "above_the_valence_band_eV": {"HSE06": 1.51, "DD-r²SCAN": 2.06, "r²SCAN": 1.31}, "growth_of_its_distance_from_the_valence_band_meV_per_GPa": {"HSE06": 31, "DD-r²SCAN": 30, "r²SCAN": 27}, "growth_of_its_distance_from_the_conduction_band_meV_per_GPa": {"HSE06": -31, "DD-r²SCAN": -22, "r²SCAN": -22}}, {"transition": "(-2/-3)", "above_the_valence_band_eV": {"HSE06": 4.33, "DD-r²SCAN": 5.05, "r²SCAN": 3.5}, "growth_of_its_distance_from_the_valence_band_meV_per_GPa": {"HSE06": 36, "DD-r²SCAN": 40, "r²SCAN": 42}, "growth_of_its_distance_from_the_conduction_band_meV_per_GPa": {"HSE06": -35, "DD-r²SCAN": -32, "r²SCAN": -37}}], "agreement_of_the_methods": "Each of the defect's volumes and slopes has 3 methods. Of the 16 that aren't close to zero, they agree on every sign, and their range is a median 17% of the largest size. They agree on the order of the charges' volumes.", "series_in_HSE06": {"hydrostatic_pressure": {"volume_change_%": [-1.5, 0.0, 1.5], "pressure_GPa": [3.05, 0.0, -3.16], "band_gap_eV": [5.732, 5.718, 5.723], "charge_-1": {"change_in_formation_energy_meV": [-32, 0, 48], "mean_distance_from_Cu_to_its_5_nearest_O_Å": [2.015, 2.024, 2.034]}, "charge_-2": {"change_in_formation_energy_meV": [63, 0, -54], "mean_distance_from_Cu_to_its_4_nearest_O_Å": [1.966, 1.973, 1.98]}, "charge_-3": {"change_in_formation_energy_meV": [182, 0, -160], "mean_distance_from_Cu_to_its_3_nearest_O_Å": [2.02, 2.0, 1.995]}, "(-1/-2)_above_the_valence_band_eV": [1.603, 1.508, 1.407], "(-2/-3)_above_the_valence_band_eV": [4.447, 4.329, 4.222]}, "biaxial_strain_on_(0 0 1)": {"strain_%": [-2.0, -1.0, 0.0, 1.0, 2.0], "stress_GPa": [-8.91, -4.41, 0.0, 4.24, 8.28], "volume_change_per_unit_strain": 1.08, "band_gap_eV": [5.882, 5.782, 5.718, 5.67, 5.63], "rise_of_the_valence_top_beyond_its_mean_slope_meV": [-37, -8, 0, -7, -28], "charge_-1": {"change_in_formation_energy_meV": [-136, -68, 0, 59, 107], "mean_distance_from_Cu_to_its_5_nearest_O_Å": [1.998, 2.011, 2.024, 2.038, 2.054]}, "charge_-2": {"change_in_formation_energy_meV": [299, 134, 0, -115, -216], "mean_distance_from_Cu_to_its_4_nearest_O_Å": [1.959, 1.965, 1.973, 1.982, 1.993]}, "charge_-3": {"change_in_formation_energy_meV": [502, 241, 0, -226, -441], "mean_distance_from_Cu_to_its_3_nearest_O_Å": [2.02, 1.992, 2.0, 2.017, 2.036]}, "(-1/-2)_above_the_valence_band_eV": [1.943, 1.71, 1.508, 1.334, 1.186], "(-2/-3)_above_the_valence_band_eV": [4.532, 4.436, 4.329, 4.218, 4.104]}, "uniaxial_stress_along_[1 0 0]": {"strain_%": [-1.0, 0.0, 1.0], "stress_GPa": [-2.48, 0.0, 2.59], "volume_change_per_unit_strain": 0.49, "band_gap_eV": [5.737, 5.718, 5.7], "charge_-1": {"change_in_formation_energy_meV": [25, 0, -22], "mean_distance_from_Cu_to_its_5_nearest_O_Å": [2.018, 2.024, 2.032]}, "charge_-2": {"change_in_formation_energy_meV": [68, 0, -75], "mean_distance_from_Cu_to_its_4_nearest_O_Å": [1.97, 1.973, 1.977]}, "charge_-3": {"change_in_formation_energy_meV": [153, 0, -162], "mean_distance_from_Cu_to_its_3_nearest_O_Å": [2.003, 2.0, 1.997]}, "(-1/-2)_above_the_valence_band_eV": [1.552, 1.508, 1.456], "(-2/-3)_above_the_valence_band_eV": [4.414, 4.329, 4.242]}}, "run_times": ["HSE06 relaxation and search for lower states of the perfect supercell, in the DFT code (144 atoms): 42 s on one H200.", "HSE06 relaxation and search for lower states, in the DFT code, 3 runs (144 atoms): 36 to 50 s each on one H200.", "HSE06 relaxations and searches for lower states under strain of the perfect supercell, in the DFT code, 2 runs (144 atoms): 76 to 92 s each on one H200.", "HSE06 relaxations and searches for lower states under strain of the perfect supercell, in the DFT code (144 atoms): 138 s on one H100.", "HSE06 relaxations and searches for lower states under strain, in the DFT code, 3 runs (144 atoms): 249 to 328 s each on one H200.", "DD-r²SCAN relaxation and search for lower states of the perfect supercell, in the DFT code (144 atoms): 56 s on one H200.", "DD-r²SCAN relaxation and search for lower states, in the DFT code, 3 runs (144 atoms): 50 to 74 s each on one H200.", "r²SCAN relaxation and search for lower states of the perfect supercell, in the DFT code (144 atoms): 178 s on 16 vCPUs (AMD EPYC).", "r²SCAN relaxation and search for lower states, in the DFT code, 3 runs (144 atoms): 261 to 287 s each on 16 vCPUs (AMD EPYC)."]}